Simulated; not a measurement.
{"formula": "CaMo2O5(SeO3)2", "space_group": "P-1", "property": "band gap", "method": {"name": "HSE06, without phonons or spin–orbit coupling, but for the values that name the coupling", "program": "dft", "known_error": "In our tests on 25 oxides of early transition metals to which it gave 2 to 4 eV, HSE06 missed the measured gap, mostly an edge of absorption, by 0.4 eV on average, and was usually too wide."}, "notes": ["HSE06's band edges were sought on its k-mesh, at points where the ground state's bands lie at or near their edges, and where its own levels pointed to a narrower gap. So a place that symmetry doesn't fix is usually taken from those bands, and is only rough.", "Coordinates of k are in the reciprocal axes of the conventional cell."], "values": {"band_gap_eV": 3.69, "gap_type": "indirect", "valence_top_at": "near k = (−0.14, 0.24, 0.12)", "conduction_bottom_at": "zone-boundary point k = (0.5, 0, −0.5)", "least_direct_gap_eV": 3.76, "least_direct_gap_at": "near k = (−0.34, 0.21, 0.1)", "band_gap_with_spin_orbit_eV": 3.68}, "structure": {"cell": {"a": 7.937, "b": 7.759, "c": 8.572, "alpha": 66.21, "beta": 84.49, "gamma": 67.46}, "sites": [["Ca", "2i", 0.2282, 0.066, 0.4782], ["Mo", "2i", 0.03, 0.7799, 0.942], ["Mo", "2i", 0.3732, 0.2267, 0.7957], ["Se", "2i", 0.2248, 0.7348, 0.3265], ["Se", "2i", 0.4519, 0.7434, 0.847], ["O", "2i", 0.0485, 0.2547, 0.218], ["O", "2i", 0.0942, 0.8267, 0.4592], ["O", "2i", 0.0985, 0.894, 0.1304], ["O", "2i", 0.1697, 0.2328, 0.9233], ["O", "2i", 0.1985, 0.5547, 0.0613], ["O", "2i", 0.2175, 0.8784, 0.7916], ["O", "2i", 0.2684, 0.2691, 0.6098], ["O", "2i", 0.3721, 0.8607, 0.2994], ["O", "2i", 0.3919, 0.45, 0.7667], ["O", "2i", 0.4772, 0.9003, 0.9352], ["O", "2i", 0.4815, 0.1656, 0.3484]], "relaxed_in": "r²SCAN+rVV10", "starting_structure": "a guess, made by putting other elements into another crystal's structure, and relaxing or resizing it with learned potentials"}, "ground_state": {"method": "r²SCAN+rVV10", "program": "dft", "energy_above_hull_meV_per_atom": 2, "band_gap_eV": 2.75, "magnetic_order": "none"}, "notes_on_the_results": {"notes": ["The gap with spin–orbit coupling is HSE06's, less the 0.01 eV that the coupling takes from the gap in r²SCAN on this structure."]}, "run_times": {"this_property": ["HSE06 single point with band energies (32 atoms, 3×3×3 k-mesh, bands at 9 k-points): 32 s on 32 vCPUs (AMD EPYC).", "r²SCAN single point, 2 runs (32 atoms): 12 s (3×3×3 k-mesh) and 28 s (100 k-points) on 16 vCPUs (AMD EPYC).", "r²SCAN single point with band energies, 3 runs (32 atoms, 3×3×3 k-mesh): from 16 s (bands at 30 k-points) to 32 s (bands at 121 k-points) on 16 vCPUs (AMD EPYC), summing to 67 s.", "r²SCAN+SOC single point with band energies (32 atoms, 3×3×3 k-mesh, with a search for the band edges over many further k-points): 29 s on 16 vCPUs (AMD EPYC).", "Together these used 53 vCPU-minutes.", "Of these, the runs added for a study of the band edges with spin–orbit coupling (methods run: r²SCAN, r²SCAN+SOC) used 36 vCPU-minutes.", "A calculation may also rest on runs that weren't added for it."]}}